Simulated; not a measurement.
{"reaction": "Cu(iPr-amd) + Cl → Cu(CH3CH(CH3)NC(CH2)NCH(CH3)CH3) + HCl", "what": "Abstraction in the gas: Cl takes H from C.", "abbreviations": {"iPr-amd": "N,N'-diisopropylacetamidinate, C8H17N2"}, "about": "One reaction of two uncharged molecules in the gas. The first is a precursor for atomic layer or chemical vapour deposition, a fragment of one or the product of its earlier exchanges, and the other a co-reactant, etchant, by-product or radical that it may meet. Such reactions run where doses overlap, and are only analogues of those on a surface. The reaction was listed by rule, so the same pair may react faster in another way, and its molecules may never have been made. Each is taken as a monomer, though some, such as BH3 and many of Al's, dimerise. Formulas show which atoms are joined, and no multiple bonds.", "method": {"program": "PySCF 2.15.1, in Gaussian basis sets with density fitting. Elements beyond Kr have scalar-relativistic core potentials, and lighter ones no relativity.", "search": "The learned potential OrbMol-v2 searched each molecule's shapes, conformers and spins. It sought the path from random guesses with the bonds half made, and by drawing the free molecules together, and followed each saddle down on both sides. Isomers of one complex are taken to interconvert freely.", "structures": "The lowest few forms of each molecule and the lowest path's saddles were relaxed in ωB97X-D3(BJ), in def2-TZVP with def2-SVP on C and H. So were that path's intermediates, and the reactants' complex and the deepest one where the potential binds them by over 34 kJ/mol, in one whole spin. That functional also gave the harmonic vibrations (by finite differences), the dipoles, the Mayer bond orders and the Hirshfeld charges, whose free atoms are spherical, spin-restricted Hartree–Fock ones.", "energies": "Single points on those structures in def2-TZVPD, with no counterpoise correction. ωB97M-V is the main method, and each molecule has the spin that is lowest in it. Open shells are unrestricted, and so is a singlet saddle, pair's complex or molecule with a partly filled d shell, where ωB97X-D3(BJ) finds that lower. Those states were tested for stability only in that functional, from which the others start. The d⁰ molecules of Cr, Ru and Os were tested too, unless a doubt says otherwise, but are taken as open shells only where all four functionals prefer that by 8 kJ/mol or more, since exact exchange favours it. Other singlet molecules are restricted and untested. r²SCAN has no exact exchange, and usually puts barriers too low. Spin–orbit coupling is left out, but for the levels of free O, OH and halogen atoms, which are from separate first-order PBE0 runs in our DFT code.", "thermal_terms": "Ideal gases at 1 bar, of rigid rotors with unscaled harmonic vibrations, each in one conformer. The entropy of modes under about 100 cm⁻¹ is damped by Grimme's formula. All the methods share these terms.", "rates": "Transition-state theory from the free reactants over each saddle, with Eckart's tunnelling. That is in series with their meeting, as hard spheres 5 Å across, and with the products' parting, by detailed balance with such a meeting (or for a single product, with its falling apart at kT/h). They're forward rates, in the limit of high pressure, with any complex in a steady state. An error of 10 kJ/mol changes one eightfold at 300 °C. The shared entropies' error can be tenfold too, and isn't in the spread."}, "known_errors": ["Against measurements on small molecules, ωB97M-V missed three of our five marks. Its reaction enthalpies are off by 7 kJ/mol on average (8%) in 27 cases with no transition metal, which passed, and by 20 (24%) in 14 with one, which missed. Its 16 rates of abstraction are off threefold on average, which passed. Its 12 other rates are off twentyfold, and their changes between like cases by 106%, which missed. The worst are its only two of transition metals: Ti(NMe2)4 with NH3 is ten million times too slow, for no known reason, and Fe(CO)4 with H2, which changes spin, 20,000 times too fast. Its 20 activation energies are off by 7 kJ/mol (42%), which missed. In that order CCSD(T), which lacks that Ti case, is off by 6%, 16%, elevenfold, eightfold and 21%. Four more cases have no calculated rate. Nearly all the rates are of silanes and germanes, and none is of Mo, W, Ru, Rh or Ir, nor of an exchange between centres, a silylation, an addition to an oxo or a transfer of O.", "In 47 random cases with a rate, most of them small, a separate search from other random starts gave one over ten times higher in 1 (2%), by 300,000 times, and over ten times lower in 2.", "DFT refines only the potential's lowest saddle for a stage, unless that fails. "], "molecules": {"Cu(iPr-amd)": {"spin": "singlet", "reacting_bonds": ["C–H 1.10 Å, order 0.94"], "charges_e": ["Cu +0.36", "C -0.11"], "dipole_D": 0.46, "symmetry_number": 2}, "Cl": {"spin": "doublet", "dipole_D": 0.0, "symmetry_number": 1}, "Cu(CH3CH(CH3)NC(CH2)NCH(CH3)CH3)": {"spin": "doublet", "charges_e": ["Cu +0.37"], "dipole_D": 0.56, "symmetry_number": 2}, "HCl": {"spin": "singlet", "reacting_bonds": ["Cl–H 1.28 Å, order 0.99"], "charges_e": ["Cl -0.13"], "dipole_D": 1.26, "symmetry_number": 1}}, "reaction_enthalpy_at_298_K_kJ_mol": {"ωB97M-V": -26.8, "PW6B95-D3(BJ)": -31.0, "PBE0-D3(BJ)": -34.7, "r²SCAN-D4": -50.8, "range": "24.0 kJ/mol, 67% of their mean size", "signs": "agree"}, "of_which_zero_point_kJ_mol": -18.4, "reaction_entropy_at_298_K_J_mol_K": 22.1, "ωB97M-V_reaction_free_energy_at_1_bar_kJ_mol": {"100 °C": -35.2, "200 °C": -37.7, "300 °C": -40.3, "400 °C": -43.0}, "paths": [{"whole_spin": "doublet", "tries": 200, "path": "The lowest found. A lower one may exist.", "stages": [{"saddle_between": "the reactants' complex and the products' complex, by descents on the potential, whose saddle is like this one", "imaginary_mode_cm-1": "1077i", "enthalpy_over_the_free_reactants_at_298_K_kJ_mol": {"ωB97M-V": -13.6, "PW6B95-D3(BJ)": -28.0, "PBE0-D3(BJ)": -38.4, "r²SCAN-D4": -66.1, "range": "52.5 kJ/mol, 144% of their mean size", "signs": "agree"}, "of_which_zero_point_kJ_mol": -19.6, "entropy_at_298_K_J_mol_K": -107.6, "parting": ["C–H 1.34 Å, order 0.47"], "forming": ["Cl–H 1.49 Å, order 0.57"], "other_bonds_between_the_two": ["C–Cl 2.83 Å, order 0.13"], "charge_on_the_first_reactants_atoms_e": 0.19, "spin_on_them": 0.6, "structure_Å": "Cu 0.00 0.00 0.00; C -3.32 0.37 -2.01; H -3.78 -0.55 -2.39; H -3.39 1.23 -2.68; H -4.22 0.72 -1.07; C -2.05 0.22 -1.24; N -1.29 1.27 -0.93; C -1.58 2.64 -1.29; H -2.68 2.80 -1.35; C -1.06 3.55 -0.19; H -1.53 3.30 0.78; H 0.03 3.43 -0.08; H -1.26 4.61 -0.41; C -0.96 3.00 -2.65; H -1.36 2.35 -3.45; H 0.13 2.85 -2.61; H -1.17 4.05 -2.92; N -1.62 -0.95 -0.80; C -2.29 -2.22 -1.00; H -3.39 -2.08 -1.00; C -1.88 -2.86 -2.33; H -2.38 -3.83 -2.48; H -0.79 -3.01 -2.36; H -2.14 -2.20 -3.18; C -1.95 -3.14 0.17; H -2.27 -2.68 1.12; H -0.86 -3.30 0.22; H -2.45 -4.12 0.07; Cl -5.25 1.13 -0.08"}], "lowest_complexes_found": [{"what": "the reactants' complex", "enthalpy_over_the_free_reactants_at_298_K_kJ_mol": {"ωB97M-V": -323.5, "PW6B95-D3(BJ)": -331.8, "PBE0-D3(BJ)": -341.8, "r²SCAN-D4": -378.4, "range": "54.9 kJ/mol, 16% of their mean size", "signs": "agree"}, "entropy_at_298_K_J_mol_K": -112.1, "parting": ["C–H 1.10 Å, order 0.94"], "forming": ["Cl–H 6.04 Å, order 0.00"], "other_bonds_between_the_two": ["Cu–Cl 2.12 Å, order 0.98"], "charge_on_the_first_reactants_atoms_e": 0.43, "spin_on_them": 0.93}]}], "rates": {"°C": [100, 200, 300, 400], "log10_rate_constant_cm3_per_molecule_and_s": {"ωB97M-V": [-10.3, -10.6, -10.7, -10.8], "PW6B95-D3(BJ)": [-9.4, -9.5, -9.7, -9.8], "PBE0-D3(BJ)": [-9.4, -9.4, -9.4, -9.4], "r²SCAN-D4": [-9.4, -9.3, -9.3, -9.3], "range": [0.9, 1.3, 1.4, 1.5]}, "ωB97M-V_log10_chance_per_collision": [-0.9, -1.2, -1.4, -1.6], "ωB97M-V_limited_at_300_°C_by": "a saddle", "ωB97M-V_tunnelling_factor_at_the_highest_saddle": [1.0, 1.0, 1.0, 1.0]}, "doubts": ["Some of these results are doubtful; see the notes after them."], "notes_on_the_results": {"doubts": ["DFT didn't confirm the potential's lowest saddle for a stage of the doublet path, so the one given is from its next, which was up to 39 kJ/mol higher.", "At 100 °C and 1 bar a complex's free energy in ωB97M-V is 246 kJ/mol under both the free reactants' and the products'. So once collisions have cooled it the pair can be held there, and the products may come far more slowly than this rate, which counts only free reactants."]}, "run_times": ["search over shapes, conformers and spins, with the learned potential OrbMol-v2, 2 runs (27 to 28 atoms): 110 to 116 s each on 16 vCPUs (AMD EPYC).", "ωB97X-D3(BJ) relaxations and vibrations, and single points in four functionals, in PySCF, 2 runs (27 to 28 atoms): 2,602 to 4,767 s each on 16 vCPUs (AMD EPYC).", "ωB97X-D3(BJ) relaxations and vibrations, and single points in four functionals, in PySCF, 2 runs (1 to 2 atoms): 4 to 8 s each on 4 vCPUs (AMD EPYC).", "search over shapes, conformers and spins, with the learned potential OrbMol-v2 (2 atoms): 10 s on 4 vCPUs (AMD EPYC).", "search for a reaction's path, with the learned potential OrbMol-v2, 2 runs (29 atoms): 1,753 to 1,851 s each on 16 vCPUs (AMD EPYC).", "ωB97X-D3(BJ) saddle search and vibrations, and single points in four functionals, in PySCF (29 atoms): 26,479 s on 16 vCPUs (AMD EPYC).", "ωB97X-D3(BJ) relaxation of a complex, its vibrations, and single points in four functionals, in PySCF (29 atoms): 6,896 s on 16 vCPUs (AMD EPYC)."]}